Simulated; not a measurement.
{"title": "Ordered monolayers of R–COOH (R = biphenyl-4-yl) on bare RuAl(110)", "method": "Plane-wave PAW DFT in VASP 6.6.1, at 0 K with no vibrations. rev-vdW-DF2 relaxed the structures, and r²SCAN+rVV10, optB88-vdW and BEEF-vdW are single points on those. The three vdW-DFs use VASP's recommended PAW datasets at 500 eV, and r²SCAN+rVV10 harder ones at 600 eV. The single points have real-space projectors, a dipole correction and on a metal a finer mesh of k-points than the relaxations. Smearing is Gaussian, of 0.15 eV on a metal and otherwise 0.03, and energies are extrapolated to none. At each density, rigid molecules with extended chains were packed from random starts, the learned potential PET-MAD-S with D3 relaxed and varied the best of those, and DFT relaxed the lowest few. The free molecule is the lowest of up to four conformers, with its chain extended. Where a layer seemed to lie too high it had a further start, which was built from a like layer with another tail or on a like face, or came from a longer search on the potential.", "known_errors": "This kind of calculation missed our marks against measured monolayers, each of which was compared at its measured density, or else at the one with the lowest energy per molecule. For 33 layers the change of work function was off by 0.5 to 0.6 eV (69 to 87%, by the functional), mostly too negative, which is about as poor as guessing one value. Only 8 of those were measured from a clean face, and there rev-vdW-DF2 was off by 0.4 eV (56%). The tilts of 22 were off by 23° (109%), mostly too large. The thicknesses of 13 were off by 18%, and the densities of 18 by 19%, both mostly too small. The energies are unchecked. A second, harder search of 55 random layers found a packing over 0.1 eV lower for 3 of them, by up to 0.3 eV (16%). It moved their changes of work function, which depend strongly on the packing, by about 0.14 eV (12%) on average, and by up to 1.6 eV. Finer k-points moved 16 layers' energies by at most 0.02 eV (0.3% on average). The layer is a perfect crystal with at most three molecules in its cell, on a flat face. So small a cell can space the heads unevenly, which overstates a layer's crowding. A real layer has disordered chains, domains and pinholes, and may rebuild the face, as thiolates do on Cu, Ag and Au by binding adatoms. The search started from the stated form of the head, with acidic protons free to move, so another form may be lower. No barrier to forming the layer, or to its falling apart, was calculated. The energies leave out the entropy that a gas loses on binding, and any solvent, so they don't by themselves say which density forms. ", "face": {"name": "bare RuAl(110)", "made": "The slab was cut from the bulk crystal, with 4 atomic layers. The lowest 2 are held at the bulk's places. It keeps the lattice constants of r²SCAN+rVV10, and was relaxed again in each layer's own cell.", "caveat": "In r²SCAN+rVV10 this slab is slightly lower with weak magnetic moments, which may be an artefact of the functional."}, "molecule": {"formula": "C₁₃H₁₀O₂", "smiles": "OC(=O)c1ccc(cc1)c1ccccc1", "R": "biphenyl-4-yl"}, "equation": "R–COOH → RCOO* + ½ H₂", "notation": "* marks what is on the face, and a negative energy is downhill from the clean face and the gas. A tilt is from the face's normal, and the thickness runs from the clean face's highest atom to each molecule's highest, both other than H, and is averaged over the cell's molecules. The change of work function is that of the vacuum level over the face, against that under the slab.", "layers": [{"molecules_per_nm²": 3.99, "area_per_molecule_Å²": 25.1, "molecules_in_the_cell": 2, "k_points": "5×7", "energy_of_the_equation_per_molecule_eV": {"rev-vdW-DF2": -1.98, "r²SCAN+rVV10": -2.07, "optB88-vdW": -2.29, "BEEF-vdW": -1.65}, "energy_per_area_in_rev-vdW-DF2_eV_per_nm²": -7.9, "change_of_work_function_eV": {"rev-vdW-DF2": -1.37, "r²SCAN+rVV10": -1.39, "optB88-vdW": -1.32, "BEEF-vdW": -1.23}, "work_function_of_the_clean_slab_eV": {"rev-vdW-DF2": 4.94, "r²SCAN+rVV10": 4.81, "optB88-vdW": 4.91, "BEEF-vdW": 4.91}, "tilt_of_each_tail_degrees": [11, 13], "thickness_Å": 11.1, "each_molecule's_bonds_to_the_face_Å": ["O–Ru 2.10, O–Ru 2.10", "O–Ru 2.10, O–Ru 2.11"], "packings_relaxed_with_the_potential": 78, "DFT's_other_packings_above_it_eV_per_molecule": [0.0, 0.02]}, {"molecules_per_nm²": 3.19, "area_per_molecule_Å²": 31.3, "molecules_in_the_cell": 2, "k_points": "4×8", "energy_of_the_equation_per_molecule_eV": {"rev-vdW-DF2": -1.87, "r²SCAN+rVV10": -1.95, "optB88-vdW": -2.18, "BEEF-vdW": -1.33}, "energy_per_area_in_rev-vdW-DF2_eV_per_nm²": -6.0, "change_of_work_function_eV": {"rev-vdW-DF2": -0.99, "r²SCAN+rVV10": -1.04, "optB88-vdW": -0.95, "BEEF-vdW": -0.89}, "work_function_of_the_clean_slab_eV": {"rev-vdW-DF2": 4.96, "r²SCAN+rVV10": 4.82, "optB88-vdW": 4.92, "BEEF-vdW": 4.91}, "tilt_of_each_tail_degrees": [46, 46], "thickness_Å": 8.3, "each_molecule's_bonds_to_the_face_Å": ["O–Al 1.90, O–Ru 2.15", "O–Al 1.91, O–Ru 2.11, O–Ru 2.26, C–Ru 2.30"], "packings_relaxed_with_the_potential": 80, "DFT's_other_packings_above_it_eV_per_molecule": [0.02, 0.02, 0.09], "doubts": ["Some of these results are doubtful; see the notes after them."], "notes_on_the_results": {"doubts": ["A carboxylate has bent over, and binds through its carbon too. Its dipole is unlike the upright form's."]}}], "between_the_densities": {"molecules_per_nm²_with_the_lowest_energy_per_molecule": {"rev-vdW-DF2": 3.99, "r²SCAN+rVV10": 3.99, "optB88-vdW": 3.99, "BEEF-vdW": 3.99}, "one_density_is_within_0.05_eV_of_the_lowest_in_every_method": true, "energy_of_each_added_molecule_eV": {"from 3.19 to 3.99 per nm²": {"rev-vdW-DF2": -2.4, "r²SCAN+rVV10": -2.6, "optB88-vdW": -2.7, "BEEF-vdW": -2.9}}, "note": "An added molecule's energy is a small difference between two layers, which magnifies their errors several times."}, "structure_of_one_layer": {"molecules_per_nm²": 3.99, "cell_Å": [[2.977, 8.42, 0.0], [-5.954, 0.0, 0.0], [0.0, 0.0, 36.0]], "atoms_Å": ["Ru 0.00 6.31 1.00 held", "Al -4.47 0.00 1.00 held", "Ru 0.00 0.00 3.10 held", "Al -4.47 2.10 3.10 held", "Ru -0.01 2.10 5.21", "Al 1.48 4.21 5.23", "Ru 0.05 4.21 7.41", "Al 1.48 6.38 7.27", "Ru -2.98 2.10 1.00 held", "Al 1.49 4.21 1.00 held", "Ru 0.00 4.21 3.10 held", "Al 1.49 6.31 3.10 held", "Ru 0.00 6.32 5.21", "Al -1.49 0.01 5.23", "Ru -3.03 0.00 7.41", "Al -1.48 2.10 7.31", "Ru -2.98 6.31 1.00 held", "Al -1.49 0.00 1.00 held", "Ru -2.98 0.00 3.10 held", "Al -1.49 2.10 3.10 held", "Ru -2.97 2.11 5.21", "Al -1.48 4.21 5.23", "Ru -3.03 4.21 7.39", "Al -1.48 6.25 7.26", "Ru 0.00 2.10 1.00 held", "Al -1.49 4.21 1.00 held", "Ru -2.98 4.21 3.10 held", "Al -1.49 6.31 3.10 held", "Ru -2.98 6.31 5.21", "Al -4.47 0.00 5.23", "Ru 0.06 -0.01 7.41", "Al -4.47 2.10 7.23", "O 2.64 4.16 9.47", "C 1.50 4.17 10.06", "O 0.36 4.29 9.49", "C 1.50 4.00 11.54", "C 0.35 4.28 12.29", "C 0.35 4.04 13.66", "C 1.48 3.51 14.31", "C 2.63 3.24 13.54", "C 2.64 3.49 12.17", "C 1.46 3.21 15.75", "C 0.33 2.60 16.34", "C 0.32 2.29 17.70", "C 1.42 2.60 18.50", "C 2.54 3.22 17.93", "C 2.56 3.52 16.57", "H -0.52 4.70 11.79", "H -0.54 4.29 14.25", "H 3.50 2.80 14.02", "H 3.53 3.25 11.57", "H -0.52 2.33 15.72", "H -0.55 1.79 18.13", "H 1.41 2.36 19.57", "H 3.40 3.48 18.55", "H 3.42 4.03 16.14", "O -3.32 -0.05 9.49", "C -4.46 -0.21 10.07", "O -5.60 -0.21 9.48", "C -4.45 -0.48 11.53", "C -3.31 -0.21 12.30", "C -3.30 -0.50 13.66", "C -4.43 -1.08 14.28", "C -5.56 -1.35 13.50", "C -5.58 -1.05 12.14", "C -4.41 -1.42 15.72", "C -5.53 -1.16 16.53", "C -5.52 -1.50 17.89", "C -4.40 -2.10 18.45", "C -3.28 -2.36 17.66", "C -3.28 -2.01 16.31", "H -2.43 0.23 11.82", "H -2.42 -0.26 14.26", "H -6.43 -1.84 13.95", "H -6.46 -1.27 11.53", "H -6.41 -0.67 16.10", "H -6.40 -1.28 18.50", "H -4.40 -2.38 19.51", "H -2.40 -2.87 18.08", "H -2.41 -2.24 15.69"]}, "run_times": ["rev-vdW-DF2 relaxation of a molecule in VASP, with the learned potential PET-MAD-S choosing the steps, 2 runs (25 atoms): 323 to 347 s each on 32 vCPUs (AMD EPYC).", "single points of a molecule in VASP, in rev-vdW-DF2, optB88-vdW, BEEF-vdW (25 atoms): 504 s on 32 vCPUs (AMD EPYC).", "single points of a molecule in VASP, in r²SCAN+rVV10 (25 atoms): 459 s on 32 vCPUs (AMD EPYC).", "rev-vdW-DF2 relaxation of a molecule in VASP, with the learned potential PET-MAD-S choosing the steps (2 atoms): 160 s on 8 vCPUs (AMD EPYC).", "single points of a molecule in VASP, in rev-vdW-DF2, optB88-vdW, BEEF-vdW (2 atoms): 206 s on 8 vCPUs (AMD EPYC).", "single points of a molecule in VASP, in r²SCAN+rVV10 (2 atoms): 183 s on 8 vCPUs (AMD EPYC).", "search over packings with the learned potential PET-MAD-S and D3, 3 runs (80 to 88 atoms): 429 to 643 s each on 32 vCPUs (AMD EPYC, Intel Xeon).", "rev-vdW-DF2 relaxation in VASP, with the learned potential PET-MAD-S choosing the steps, 7 runs (80 to 88 atoms): 1,509 to 3,251 s each on 32 vCPUs (AMD EPYC, Intel Xeon).", "rev-vdW-DF2 relaxation in VASP, with the learned potential PET-MAD-S choosing the steps, 6 runs (32 to 40 atoms): 1,340 to 2,068 s each on 16 vCPUs (AMD EPYC).", "single points in VASP, in rev-vdW-DF2, optB88-vdW, BEEF-vdW, 4 runs (80 to 88 atoms): 2,718 to 4,790 s each on 32 vCPUs (AMD EPYC).", "single points in VASP, in rev-vdW-DF2, optB88-vdW, BEEF-vdW, 4 runs (32 to 40 atoms): 2,991 to 4,123 s each on 16 vCPUs (AMD EPYC, Intel Xeon).", "single points in VASP, in r²SCAN+rVV10, 4 runs (32 to 88 atoms): 2,837 to 6,147 s each on 32 vCPUs (Intel Xeon).", "single points in VASP, in rev-vdW-DF2, with spin, 2 runs (80 to 88 atoms): 997 to 1,290 s each on 32 vCPUs (AMD EPYC)."]}